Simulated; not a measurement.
{"material": "Cmcm CaSO₄(001) on F-43m AlP(110)", "family": "junctions of semiconductors and insulators", "design": {"substrate": "AlP", "film": "CaSO4", "fit": 1}, "method": "One abrupt interface between two stoichiometric slabs in vacuum, at 0 K, with the film strained to the substrate. Indices are on the axes of each space group's standard setting. Each crystal was relaxed beforehand in r²SCAN+rVV10 in VASP. The learned potential PET-MAD ranked its faces and endings, and with D3 chose the arrangement, and but for magnetic metals and some other magnets set the film's thinning and inner displacements and each slab's far face, which DFT holds as they are. r²SCAN+rVV10 in our DFT code (PAW, 480 eV, dipole correction) relaxed up to 6 Å on each side of the interface, and the same atoms of each slab alone, for up to three pairs of endings. The values are those of the pair with the highest work of separation less the cost of its two cuts, which is the potential's less what the bare slabs gain in DFT. Band edges are those of the unstrained bulk crystals in HSE06, plus any spin–orbit shift from r²SCAN in VASP, lined up by the atoms' potentials in each slab's middle, and followed to the interface along any field there.", "check_against_measurements": {"summary": "The valence offsets were compared with published measurements on 103 pairs, whatever face was measured, and the conduction offsets on 40, many of them derived from measured gaps. They were 0.91 and 0.93 eV off (root mean square). Half of the valence offsets were within 0.38 eV, but 19 missed by over 1 eV, and the worst by 3.9 eV. Sorted afterwards, those with a face that is said to be made neutral by a partly filled plane, or with a warning of a field, did no better than predicting no change, and those with a gap of over 6 eV were about 1.2 eV off. The work and the dipole are unchecked. About a fifth of the library was added after this comparison: most of its magnets, ordered alloys and semimetals, every crystal of over 24 atoms, and those with Pr, Nd or a noble gas.", "properties": {"valence offset": {"bar": "missed, with a mean error in a change of 0.92 eV, against a bar of 0.35 and 1.76 for predicting no change", "least_change_taken_as_resolved": "0.95 eV"}, "conduction offset": {"bar": "missed, with a mean error in a change of 0.70 eV, against a bar of 0.35 and 1.42 for predicting no change", "least_change_taken_as_resolved": "0.95 eV"}}}, "known_limit": "Our DFT code often warns that a k-mesh, which is shifted off Γ, lacks the crystal's symmetry. For 107 bulk crystals with that warning, the HSE06 gaps were within 0.1 eV of VASP's. Its effect on the slabs is untested.", "warnings": ["Nothing tests how far the two crystals would react in time, or whether this interface could be grown. Other faces, endings or oxygen contents can give very different values."], "caution": "Some of these results are doubtful; see the notes after them.", "substrate": {"formula": "AlP", "space_group": "F-43m", "lattice_lengths_A": [5.464, 5.464, 5.464], "face": "(110)", "cells_in_the_ending": 1, "outer_planes_before_relaxing": "AlP, AlP at 1.9 Å", "on_the_relaxed_bare_face": "each element's outermost atom lies at a depth of 0.0 Å for P and 0.6 Å for Al", "hse06_gap_eV": 2.27, "r2scan_rvv10_gap_without_spin_orbit_coupling_eV": 1.86, "spin_orbit_coupling_included": false, "bare_ionisation_energy_eV": 6.28, "bare_electron_affinity_eV": 4.02}, "film": {"formula": "CaSO4", "space_group": "Cmcm", "lattice_lengths_A": [6.945, 6.18, 6.971], "face": "(001)", "cells_in_the_ending": 1, "outer_planes_before_relaxing": "O, CaSO₂ at 1.2 Å, O at 2.4 Å", "on_the_relaxed_bare_face": "each element's outermost atom lies at a depth of 0.0 Å for O, 1.1 Å for S and 1.2 Å for Ca", "note": "The lattice lengths are the unstrained crystal's, and the bare levels the strained film's.", "hse06_gap_eV": 8.22, "r2scan_rvv10_gap_without_spin_orbit_coupling_eV": 6.95, "spin_orbit_coupling_included": false, "bare_ionisation_energy_eV": 8.67, "bare_electron_affinity_eV": 0.45}, "fit": "4 cells of CaSO₄(001) on 4 of AlP(110), with [110] along [1-1-1], in 84.4 Å² and 224 atoms; the film is strained by +2.9% and −4.4% in the plane and +0.7% along its normal", "values": {"valence_offset_eV": -3.24, "conduction_offset_eV": 2.71, "work_of_separation_J_per_m2": 0.21, "shortest_distance_across_A": 1.96, "interface_dipole_eV": -0.85, "alignment": "straddling (type I), with the lower conduction edge in AlP and the higher valence edge in AlP"}, "standard_errors": {}, "definitions": {"valence_offset_eV": "The film's valence edge less the substrate's.", "conduction_offset_eV": "The film's conduction edge less the substrate's.", "work_of_separation_J_per_m2": "The energy to part the interface into two relaxed slabs, with the film still strained.", "shortest_distance_across_A": "The shortest distance between an atom of the substrate and one of the film.", "interface_dipole_eV": "How far joining raises the film's levels against the substrate's, from where a common vacuum level puts them."}, "search": ["the learned potential PET-MAD, with D3's dispersion, relaxed 32 placings, and has a work of separation of 0.24 J/m² for this one", "AlP ends, before relaxing and in one cell of its face, in AlP, AlP at 1.9 Å", "CaSO₄ ends, before relaxing and in one cell of its face, in O, CaSO₂ at 1.2 Å, O at 2.4 Å"], "other_endings": [], "bonding": "shortest distance across 1.96 Å (O–Al, the film's atom first); contacts within 1.17 times their covalent radii and 0.7 Å of both atoms' shortest: O–Al 2.4 per nm² at 1.96–2.01 Å, Ca–P 3.6 per nm² at 3.20–3.21 Å", "structure": {"cell_A": [[7.727, 5.464, 0.0], [-7.727, 5.464, 0.0], [0.0, 0.0, 53.76]], "symbols": "Al P Al P Al P Al P Al P Al P Al P Al P Al P Al P Al P Al P Al P Al P Al P Al P Al P Al P Al P Al P Al P Al P Al P Al P Al P Al P Al P Al P Al P Al P Al P Al P Al P Al P Al P Al P Al P Al P Al P Al P O Ca S O O O O Ca S O O O O Ca S O O O O Ca S O O O O Ca S O O O O Ca S O O O O Ca S O O O O Ca S O O O O Ca S O O O O Ca S O O O O Ca S O O O O Ca S O O O O Ca S O O O O Ca S O O O O Ca S O O O O Ca S O O O O Ca S O O O O Ca S O O O O Ca S O O O O Ca S O O O O Ca S O O O O Ca S O O O O Ca S O O O O Ca S O O O", "substrate_atoms": 80, "positions_from_the_learned_potential_A": [[-1.94, 7.79, 7.78], [-3.87, 6.69, 7.17], [-3.86, 5.47, 9.2], [5.79, 4.1, 9.29], [-1.93, 8.18, 11.23], [-3.86, 6.81, 11.19], [-3.86, 5.46, 13.14], [-1.93, 9.56, 13.14], [-1.93, 8.2, 15.07], [-3.86, 6.83, 15.07], [-3.86, 5.46, 17.0], [5.8, 4.1, 17.0], [-1.93, 8.2, 18.93], [-3.86, 6.83, 18.93], [-3.9, 5.48, 20.86], [-1.92, 9.56, 20.85], [-1.89, 8.16, 22.77], [-3.89, 6.88, 22.8], [-3.89, 5.01, 24.19], [-1.81, 9.36, 24.75], [1.93, 2.33, 7.78], [-0.0, 1.22, 7.17], [-0.0, 0.0, 9.2], [1.93, 4.1, 9.29], [1.93, 2.72, 11.23], [0.0, 1.34, 11.19], [0.0, 0.0, 13.14], [1.93, 4.1, 13.14], [1.93, 2.73, 15.07], [0.0, 1.37, 15.07], [0.0, 0.0, 17.0], [1.93, 4.1, 17.0], [1.93, 2.73, 18.93], [-0.0, 1.37, 18.93], [-7.7, 5.45, 20.83], [1.94, 4.08, 20.87], [1.93, 2.87, 22.94], [0.02, 1.48, 22.68], [-0.03, 10.61, 24.08], [1.91, 4.23, 24.85], [1.93, 7.79, 7.78], [-0.0, 6.69, 7.17], [-0.0, 5.47, 9.2], [1.93, 9.56, 9.29], [1.93, 8.18, 11.23], [0.0, 6.81, 11.19], [0.0, 5.46, 13.14], [1.93, 9.56, 13.14], [1.93, 8.2, 15.07], [0.0, 6.83, 15.07], [0.0, 5.46, 17.0], [-5.8, 4.1, 17.0], [1.93, 8.2, 18.93], [0.0, 6.83, 18.93], [0.0, 5.43, 20.87], [1.94, 9.5, 20.88], [1.92, 8.11, 22.86], [-0.03, 6.76, 22.81], [-0.17, 5.31, 24.7], [1.84, 9.51, 24.71], [-1.94, 2.33, 7.78], [3.86, 6.69, 7.17], [3.86, 5.47, 9.2], [-1.93, 4.1, 9.29], [-1.93, 2.72, 11.23], [3.86, 6.81, 11.19], [3.86, 5.46, 13.14], [-1.93, 4.1, 13.14], [-1.93, 2.73, 15.07], [3.86, 6.83, 15.07], [3.86, 5.46, 17.0], [-1.93, 4.1, 17.0], [-1.93, 2.73, 18.93], [3.86, 6.83, 18.93], [3.86, 5.47, 20.9], [-1.97, 4.11, 20.83], [-1.97, 2.72, 22.76], [3.89, 6.77, 22.89], [4.01, 5.22, 24.76], [-1.98, 3.87, 24.78], [1.61, 5.19, 46.59], [5.46, 4.31, 45.35], [2.52, 5.0, 45.45], [3.11, 3.64, 45.46], [3.66, 5.95, 45.48], [1.73, 5.19, 44.2], [5.12, 4.45, 43.07], [1.37, 5.32, 41.89], [4.27, 4.65, 41.88], [3.7, 6.01, 41.88], [3.15, 3.68, 41.87], [5.14, 4.46, 40.7], [1.7, 5.17, 39.55], [5.49, 4.38, 38.37], [2.58, 5.01, 38.37], [3.19, 3.67, 38.37], [3.66, 6.02, 38.37], [1.7, 5.17, 37.19], [5.14, 4.46, 36.03], [1.35, 5.25, 34.86], [4.26, 4.61, 34.86], [3.65, 5.96, 34.86], [3.18, 3.61, 34.86], [5.14, 4.46, 33.68], [1.7, 5.17, 32.52], [5.49, 4.37, 31.35], [2.54, 4.97, 31.33], [3.14, 3.62, 31.3], [3.65, 5.95, 31.31], [1.62, 5.12, 30.18], [5.37, 4.7, 28.67], [1.35, 5.37, 27.92], [4.17, 5.08, 27.91], [3.48, 6.17, 28.58], [3.28, 3.91, 27.77], [4.53, 5.64, 26.55], [-2.25, 2.46, 46.59], [1.6, 1.58, 45.35], [-1.35, 2.27, 45.45], [-0.75, 0.91, 45.46], [-0.2, 3.22, 45.48], [-2.13, 2.46, 44.2], [1.26, 1.72, 43.07], [-2.5, 2.59, 41.89], [0.4, 1.92, 41.88], [-0.16, 3.28, 41.88], [-0.71, 0.95, 41.87], [1.27, 1.73, 40.7], [-2.16, 2.44, 39.55], [1.63, 1.64, 38.37], [-1.28, 2.28, 38.37], [-0.67, 0.94, 38.37], [-0.2, 3.29, 38.37], [-2.16, 2.43, 37.19], [1.27, 1.73, 36.03], [-2.51, 2.52, 34.86], [0.4, 1.88, 34.86], [-0.22, 3.23, 34.86], [-0.68, 0.88, 34.86], [1.27, 1.73, 33.68], [-2.16, 2.44, 32.52], [1.6, 1.58, 31.37], [-1.28, 2.27, 31.35], [-0.72, 0.91, 31.34], [-0.16, 3.24, 31.38], [-2.11, 2.48, 30.15], [1.28, 1.82, 29.02], [-2.37, 2.77, 27.84], [0.52, 2.0, 27.76], [-0.04, 3.38, 27.73], [-0.64, 1.07, 27.7], [1.43, 1.74, 26.65], [-0.32, 9.29, 46.59], [3.53, 8.41, 45.35], [0.59, 9.1, 45.45], [1.18, 7.74, 45.46], [-6.0, 4.59, 45.48], [-0.2, 9.28, 44.2], [3.19, 8.55, 43.07], [-0.57, 9.42, 41.89], [2.34, 8.75, 41.88], [-5.96, 4.65, 41.88], [1.22, 7.78, 41.87], [3.21, 8.56, 40.7], [-0.23, 9.27, 39.55], [-4.17, 3.01, 38.37], [0.65, 9.11, 38.37], [1.26, 7.77, 38.37], [-6.0, 4.65, 38.37], [-0.23, 9.26, 37.19], [3.21, 8.56, 36.03], [-0.58, 9.35, 34.86], [2.33, 8.71, 34.86], [-6.01, 4.59, 34.86], [1.25, 7.71, 34.86], [3.21, 8.56, 33.68], [-0.23, 9.27, 32.52], [3.54, 8.4, 31.39], [0.62, 9.1, 31.32], [1.18, 7.73, 31.29], [-5.99, 4.6, 31.35], [-0.24, 9.33, 30.13], [-4.43, 3.35, 29.16], [-0.38, 9.55, 27.69], [2.48, 8.82, 27.93], [-5.79, 4.73, 27.76], [1.3, 7.9, 28.0], [3.36, 8.41, 26.84], [-4.18, 6.56, 46.59], [-0.33, 5.68, 45.35], [-3.28, 6.36, 45.45], [-2.68, 5.0, 45.46], [-2.13, 7.32, 45.48], [-4.07, 6.55, 44.2], [-0.68, 5.82, 43.07], [-4.43, 6.68, 41.89], [-1.53, 6.02, 41.88], [-2.09, 7.38, 41.88], [-2.64, 5.05, 41.87], [-0.66, 5.83, 40.7], [-4.09, 6.53, 39.55], [-0.3, 5.74, 38.37], [-3.22, 6.38, 38.37], [-2.6, 5.03, 38.37], [-2.13, 7.38, 38.37], [-4.09, 6.53, 37.19], [-0.66, 5.82, 36.03], [-4.45, 6.62, 34.86], [-1.53, 5.98, 34.86], [-2.15, 7.32, 34.86], [-2.62, 4.97, 34.86], [-0.66, 5.83, 33.68], [-4.09, 6.53, 32.52], [-0.33, 5.72, 31.39], [-3.22, 6.37, 31.35], [-2.63, 5.02, 31.33], [-2.11, 7.36, 31.35], [-4.06, 6.57, 30.15], [-0.7, 5.94, 28.86], [-4.4, 6.86, 27.92], [-1.46, 6.22, 27.63], [-2.01, 7.58, 27.64], [-2.59, 5.28, 27.5], [-0.47, 6.08, 26.48]], "relaxed_positions_A": [[-1.94, 7.79, 7.78], [-3.87, 6.69, 7.17], [-3.86, 5.47, 9.2], [5.79, 4.1, 9.29], [-1.93, 8.18, 11.23], [-3.86, 6.81, 11.19], [-3.86, 5.46, 13.14], [-1.93, 9.56, 13.14], [-1.93, 8.2, 15.07], [-3.86, 6.83, 15.07], [-3.86, 5.46, 17.0], [5.8, 4.1, 17.0], [-1.93, 8.2, 18.93], [-3.86, 6.83, 18.93], [-3.9, 5.48, 20.86], [-1.93, 9.57, 20.86], [-1.9, 8.16, 22.77], [-3.9, 6.88, 22.82], [-3.91, 5.01, 24.21], [-1.81, 9.35, 24.78], [1.93, 2.33, 7.78], [-0.0, 1.22, 7.17], [-0.0, 0.0, 9.2], [1.93, 4.1, 9.29], [1.93, 2.72, 11.23], [0.0, 1.34, 11.19], [0.0, 0.0, 13.14], [1.93, 4.1, 13.14], [1.93, 2.73, 15.07], [0.0, 1.37, 15.07], [0.0, 0.0, 17.0], [1.93, 4.1, 17.0], [1.93, 2.73, 18.93], [0.0, 1.37, 18.93], [-7.7, 5.46, 20.83], [1.94, 4.08, 20.89], [1.93, 2.88, 22.96], [0.01, 1.49, 22.69], [-0.05, 10.62, 24.09], [1.9, 4.22, 24.91], [1.93, 7.79, 7.78], [-0.0, 6.69, 7.17], [-0.0, 5.47, 9.2], [1.93, 9.56, 9.29], [1.93, 8.18, 11.23], [0.0, 6.81, 11.19], [0.0, 5.46, 13.14], [1.93, 9.56, 13.14], [1.93, 8.2, 15.07], [0.0, 6.83, 15.07], [0.0, 5.46, 17.0], [-5.8, 4.1, 17.0], [1.93, 8.2, 18.93], [0.0, 6.83, 18.93], [0.0, 5.43, 20.86], [1.93, 9.51, 20.89], [1.91, 8.11, 22.85], [-0.03, 6.76, 22.82], [-0.16, 5.3, 24.68], [1.81, 9.49, 24.73], [-1.94, 2.33, 7.78], [3.86, 6.69, 7.17], [3.86, 5.47, 9.2], [-1.93, 4.1, 9.29], [-1.93, 2.72, 11.23], [3.86, 6.81, 11.19], [3.86, 5.46, 13.14], [-1.93, 4.1, 13.14], [-1.93, 2.73, 15.07], [3.86, 6.83, 15.07], [3.86, 5.46, 17.0], [-1.93, 4.1, 17.0], [-1.93, 2.73, 18.93], [3.86, 6.83, 18.93], [3.86, 5.47, 20.9], [-1.97, 4.11, 20.85], [-1.98, 2.73, 22.77], [3.88, 6.77, 22.9], [4.01, 5.23, 24.75], [-2.0, 3.87, 24.81], [1.61, 5.17, 46.58], [5.46, 4.3, 45.34], [2.51, 4.98, 45.44], [3.11, 3.62, 45.45], [3.66, 5.93, 45.47], [1.73, 5.17, 44.19], [5.12, 4.44, 43.06], [1.36, 5.3, 41.88], [4.26, 4.63, 41.87], [3.7, 5.99, 41.87], [3.15, 3.66, 41.86], [5.14, 4.44, 40.69], [1.7, 5.15, 39.54], [5.49, 4.36, 38.36], [2.58, 4.99, 38.36], [3.19, 3.65, 38.36], [3.66, 6.0, 38.36], [1.7, 5.15, 37.18], [5.13, 4.44, 36.02], [1.35, 5.23, 34.85], [4.26, 4.59, 34.85], [3.64, 5.94, 34.85], [3.18, 3.59, 34.85], [5.14, 4.44, 33.67], [1.7, 5.15, 32.51], [5.49, 4.34, 31.3], [2.54, 4.95, 31.33], [3.15, 3.6, 31.3], [3.66, 5.92, 31.33], [1.64, 5.1, 30.17], [5.4, 4.7, 28.71], [1.39, 5.37, 27.87], [4.21, 5.08, 27.94], [3.5, 6.17, 28.6], [3.32, 3.9, 27.8], [4.57, 5.63, 26.59], [-2.25, 2.44, 46.58], [1.6, 1.56, 45.34], [-1.35, 2.25, 45.44], [-0.76, 0.89, 45.45], [-0.2, 3.2, 45.47], [-2.14, 2.44, 44.19], [1.25, 1.7, 43.06], [-2.5, 2.57, 41.88], [0.4, 1.9, 41.87], [-0.16, 3.26, 41.87], [-0.72, 0.93, 41.86], [1.27, 1.71, 40.69], [-2.16, 2.42, 39.54], [1.62, 1.62, 38.36], [-1.29, 2.26, 38.36], [-0.67, 0.92, 38.36], [-0.2, 3.27, 38.36], [-2.16, 2.42, 37.18], [1.27, 1.71, 36.02], [-2.52, 2.5, 34.85], [0.4, 1.86, 34.85], [-0.22, 3.21, 34.85], [-0.69, 0.86, 34.85], [1.27, 1.71, 33.67], [-2.16, 2.42, 32.51], [1.61, 1.55, 31.34], [-1.28, 2.25, 31.34], [-0.71, 0.88, 31.34], [-0.16, 3.22, 31.39], [-2.1, 2.46, 30.14], [1.31, 1.82, 29.03], [-2.36, 2.76, 27.79], [0.54, 1.99, 27.77], [-0.02, 3.37, 27.76], [-0.62, 1.06, 27.72], [1.44, 1.73, 26.66], [-0.32, 9.27, 46.58], [3.53, 8.39, 45.34], [0.58, 9.08, 45.44], [1.18, 7.72, 45.45], [-6.0, 4.57, 45.47], [-0.21, 9.27, 44.19], [3.19, 8.53, 43.06], [-0.57, 9.4, 41.88], [2.33, 8.73, 41.87], [-5.96, 4.63, 41.87], [1.22, 7.76, 41.86], [3.2, 8.54, 40.69], [-0.23, 9.25, 39.54], [-4.17, 2.99, 38.36], [0.64, 9.09, 38.36], [1.26, 7.75, 38.36], [-6.0, 4.63, 38.36], [-0.23, 9.24, 37.18], [3.2, 8.54, 36.02], [-0.59, 9.33, 34.85], [2.33, 8.69, 34.85], [-6.01, 4.57, 34.85], [1.24, 7.69, 34.85], [3.2, 8.54, 33.67], [-0.23, 9.25, 32.51], [3.54, 8.37, 31.36], [0.63, 9.08, 31.32], [1.19, 7.71, 31.29], [-5.97, 4.58, 31.36], [-0.23, 9.31, 30.13], [-4.4, 3.34, 29.16], [-0.37, 9.54, 27.63], [2.49, 8.81, 27.95], [-5.78, 4.72, 27.79], [1.31, 7.9, 28.04], [3.35, 8.4, 26.84], [-4.19, 6.54, 46.58], [-0.33, 5.66, 45.34], [-3.28, 6.34, 45.44], [-2.69, 4.98, 45.45], [-2.14, 7.3, 45.47], [-4.07, 6.53, 44.19], [-0.68, 5.8, 43.06], [-4.43, 6.67, 41.88], [-1.53, 6.0, 41.87], [-2.1, 7.36, 41.87], [-2.65, 5.03, 41.86], [-0.66, 5.81, 40.69], [-4.09, 6.51, 39.54], [-0.31, 5.72, 38.36], [-3.22, 6.36, 38.36], [-2.6, 5.01, 38.36], [-2.14, 7.36, 38.36], [-4.09, 6.51, 37.18], [-0.66, 5.8, 36.02], [-4.45, 6.6, 34.85], [-1.54, 5.96, 34.85], [-2.15, 7.3, 34.85], [-2.62, 4.95, 34.85], [-0.66, 5.81, 33.67], [-4.09, 6.51, 32.51], [-0.32, 5.69, 31.34], [-3.22, 6.35, 31.34], [-2.63, 5.0, 31.33], [-2.11, 7.33, 31.35], [-4.06, 6.55, 30.14], [-0.65, 5.91, 28.88], [-4.37, 6.87, 27.89], [-1.43, 6.21, 27.67], [-1.97, 7.58, 27.71], [-2.57, 5.28, 27.55], [-0.47, 6.08, 26.51]], "largest_force_eV_per_A": 0.024}, "notes_on_the_results": {"warnings": ["The joined cell has rearranged, moving an atom of O in CaSO₄ by 1.3 Å, and another search could end elsewhere."]}, "run_times": ["structure search with the learned potential PET-MAD and D3 (224 atoms): 744 s on 16 vCPUs (AMD EPYC).", "r²SCAN+rVV10 potentials and edges of a bulk crystal in our DFT code, 2 runs (2 to 12 atoms): 5 to 12 s each on 16 vCPUs (AMD EPYC).", "HSE06 band edges of a bulk crystal in our DFT code, 2 runs (2 to 12 atoms): 4 to 8 s each on 16 vCPUs (AMD EPYC).", "r²SCAN+rVV10 relaxation of a slab in our DFT code, 3 runs (80 to 224 atoms): 42 to 547 s each on 16 vCPUs (AMD EPYC, Intel Xeon).", "r²SCAN+rVV10 single point of a slab in our DFT code (224 atoms): 231 s on 60 vCPUs (Intel Xeon).", "r²SCAN+rVV10 single point of a slab in our DFT code, 2 runs (80 to 144 atoms): 85 to 135 s each on 16 vCPUs (AMD EPYC)."]}